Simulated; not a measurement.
{"title": "C dissolved in β-Ta, between its sites and at its vacancies", "series": ["C in elemental metals, at vacancies", "C in elemental metals, between the sites", "Light impurities in β-Ta, at vacancies", "Light impurities in β-Ta, between the sites"], "method": "Plane-wave PAW DFT in VASP 6.6.1, in a neutral periodic cell of the ideal crystal, of fixed size, with no spin–orbit coupling. The supercells have no spin, though PBEsol tested the guest's main structures for a moment. The learned potentials PET-OMat-S 1.0 and PET-MAD-S 1.6 proposed structures and shaped the optimiser's steps, and give none of the values. r²SCAN relaxed them with quicker settings: a coarse 2×2×2 k-mesh, a smearing of 0.2 eV, a cutoff of 400 eV, and softer PAW datasets, some with fewer semicore shells. Those also gave the guest's force constants, by central differences with the host held still. Its final energies are single points at 500 eV, with the recommended or harder datasets, on a 4×4×4 mesh in the coarse mesh's density (Harris's energy), extrapolated from a smearing of 0.1 eV to none. For those each structure was given any symmetry that it had within 0.1 Å, and stretched to those datasets' lattice, which was relaxed at 800 eV. r²SCAN+rVV10, PBEsol and RPBE gave single points at those structures on the coarse mesh, stretched to each one's own lattice (for r²SCAN+rVV10 only to first order, by the pressure), and take r²SCAN's correction for the mesh and its force constants. Each relaxed its own gases and elements.", "search": "Each potential relaxed the guest from starts all over the crystal and within 2.8 Å of each vacancy, and shook the lowest forms. r²SCAN screened the unlike low ones by single points, and relaxed the likeliest. A lower form can be missed, and the guest meets no other defect or guest. Twenty random cases were searched again, harder and from another seed but with the same potentials. They gave no lower interstitial, and one trap that was 0.04 eV lower. ", "definitions": "A solution energy is that of putting one guest atom in the crystal, in the lowest form found, and is positive where that costs energy. It's static unless it has the zero-point energies, of the guest and the gas alone. At a vacancy the guest may take the empty site or lie beside it, and the removed atom joins the host. A binding energy is that gained when an interstitial guest meets a vacancy that is already there. A solubility is the guests per host atom in equilibrium with 1 bar of each named gas, for an ideal gas and guests that don't meet. Above about −2 it only says how far the guest's activity must fall for the solution to be dilute, and any compound that the guest forms with the host would cap it. Values at a temperature count the guest's own harmonic vibrations and its equivalent places, but not the host's vibrations, expansion, melting or changes of phase, which can be worth a decade or two. A relaxation volume is the defect's swelling of the crystal at a fixed shape: the rise in the cell's pressure times its volume, over the bulk modulus for an even scaling of the perfect crystal. A free crystal's can differ much where the crystal is anisotropic or its atoms shift under pressure, and a small one even in sign. The strain energy is roughly what the even swelling would release, and hasn't been taken off.", "known_errors": "The main method was set against measurements of B, C, N or O in metals, few of which are the metals of chips: 4 heats of solution were off by 35% on average (0.32 eV, at worst 0.76, and 1 too high), and their changes between hosts by 29%, with the right sign in 3 of the 3 large ones; 3 heats of solution under −2 eV were off by 3% on average (0.18 eV, at worst 0.25, and 2 too high), and their changes between hosts by 15%, with the right sign in 2 of the 2 large ones; 3 solubilities were off by 1.6 decades on average (at worst 1.6, and 1 too high). That missed our marks for the heats of solution. Any other quantity here is unchecked. In tests, a still finer mesh moved solution and binding energies by up to 0.07 eV (6%) in eight cases, harder datasets at 600 eV by up to 0.04 eV (1%) in six, and a self-consistent density moved five solution energies by up to 0.03 eV (1%). Seventeen metals' vacancies were within 3% of a second program's. The fine mesh's own correction can be 0.6 eV (20 to 60%), so the other methods, which borrow it, aren't wholly independent. The cell's size wasn't tested. Relaxation volumes come from the coarse mesh, and were up to 12% off for five interstitials, and probably about 20% for copper's vacancy, though one doubtful test gave 50%.", "host": {"name": "β-Ta", "structure": "σ type (the β phase)", "space_group": "P4_2/mnm (136)", "r²SCAN lattice constants, Å": [10.221, 10.221, 5.308], "r²SCAN bulk modulus, under a uniform stretch with no relaxation, GPa": 206, "supercell": "120 sites, about 14 Å or more from their images"}, "forms": {"as an interstitial": {"solution energy, eV": {"from diamond": {"static": {"r²SCAN": -0.87, "r²SCAN+rVV10": -0.87, "PBEsol": -0.73, "RPBE": -0.73}}, "from CH₄, leaving H₂": {"static": {"r²SCAN": 0.48, "r²SCAN+rVV10": 0.35, "PBEsol": 0.56, "RPBE": 0.72}, "with zero-point energies": {"r²SCAN": -0.09, "r²SCAN+rVV10": -0.21, "PBEsol": 0.01, "RPBE": 0.17}}}, "agreement": "r²SCAN, r²SCAN+rVV10, PBEsol and RPBE put the static solution energy from diamond from -0.87 to -0.73 eV, a spread of 16% of r²SCAN's value.", "log₁₀ of the solubility in this form": {"under CH₄ and H₂": {"100 °C": {"r²SCAN": 3.7, "r²SCAN+rVV10": 5.4, "PBEsol": 2.4, "RPBE": 0.2}, "400 °C": {"r²SCAN": 4.2, "r²SCAN+rVV10": 5.2, "PBEsol": 3.5, "RPBE": 2.2}, "800 °C": {"r²SCAN": 4.7, "r²SCAN+rVV10": 5.3, "PBEsol": 4.2, "RPBE": 3.4}}}, "r²SCAN's lowest form": {"form": "The guest lies 1.66 Å from the nearest site, which is one of Ta.", "guest's nearest atoms' distances, Å": {"Ta": [2.03, 2.05, 2.42, 2.42, 2.42, 2.46, 2.46]}, "guest's Bader charge, e": -1.81, "guest's Bader volume, Å³": 11.1, "quanta of the guest's vibrations, meV": [45, 53, 104], "relaxation volume, Å³": 5.8, "strain energy of the fixed cell, eV": 0.01, "atoms around the guest (x y z from it, Å)": "Ta 1.29 -1.29 0.88; Ta -1.32 1.32 -0.83; Ta -0.47 -1.45 -1.88; Ta 1.45 0.47 -1.88; Ta -1.04 1.04 1.93; Ta -1.58 -1.74 0.74; Ta 1.74 1.58 0.74; Ta 2.20 -2.20 -1.90"}}, "at a vacancy": {"site": "Ta has 5 kinds of site, and its lowest vacancy found is on the Wyckoff site 8i alone, and on the site 8j with the guest, so the binding energy includes that move.", "lone vacancy's formation energy, eV": {"r²SCAN": 3.2, "r²SCAN+rVV10": 3.3, "PBEsol": 3.07, "RPBE": 2.98}, "solution energy, with the making of the vacancy, eV": {"from diamond": {"static": {"r²SCAN": 1.99, "r²SCAN+rVV10": 2.07, "PBEsol": 1.95, "RPBE": 1.87}}, "from CH₄, leaving H₂": {"static": {"r²SCAN": 3.34, "r²SCAN+rVV10": 3.29, "PBEsol": 3.24, "RPBE": 3.32}, "with zero-point energies": {"r²SCAN": 2.77, "r²SCAN+rVV10": 2.72, "PBEsol": 2.68, "RPBE": 2.77}}}, "binding energy, eV": {"static": {"r²SCAN": 0.34, "r²SCAN+rVV10": 0.36, "PBEsol": 0.4, "RPBE": 0.38}, "with zero-point energies": {"r²SCAN": 0.34, "r²SCAN+rVV10": 0.37, "PBEsol": 0.4, "RPBE": 0.38}}, "agreement": "r²SCAN, r²SCAN+rVV10, PBEsol and RPBE put the static binding energy from 0.34 to 0.40 eV, a spread of 18% of r²SCAN's value.", "log₁₀ of the vacancies per host atom that would trap half of the guests": {"100 °C": {"r²SCAN": -4.9, "r²SCAN+rVV10": -5.2, "PBEsol": -5.7, "RPBE": -5.4}, "400 °C": {"r²SCAN": -2.9, "r²SCAN+rVV10": -3.0, "PBEsol": -3.3, "RPBE": -3.2}, "800 °C": {"r²SCAN": -1.9, "r²SCAN+rVV10": -2.0, "PBEsol": -2.2, "RPBE": -2.1}}, "log₁₀ of the solubility in this form, with vacancies in equilibrium": {"under CH₄ and H₂": {"100 °C": {"r²SCAN": -34.8, "r²SCAN+rVV10": -34.1, "PBEsol": -33.6, "RPBE": -34.8}, "400 °C": {"r²SCAN": -17.2, "r²SCAN+rVV10": -16.8, "PBEsol": -16.5, "RPBE": -17.2}, "800 °C": {"r²SCAN": -8.7, "r²SCAN+rVV10": -8.5, "PBEsol": -8.3, "RPBE": -8.7}}}, "in r²SCAN": {"form": "The guest lies 1.45 Å from the nearest site, which is one of Ta. Sites with no atom of their own within 0.7 Å: Ta (1.5 Å from the guest), Ta (3.4 Å from the guest). An atom of Ta (2.1 Å from the guest) lies off the sites, or shares one.", "guest's nearest atoms' distances, Å": {"Ta": [2.07, 2.08, 2.34, 2.44, 2.44, 2.49, 2.49]}, "guest's Bader charge, e": -1.8, "guest's Bader volume, Å³": 11.4, "quanta of the guest's vibrations, meV": [45, 52, 93], "relaxation volume, Å³": -6.4, "strain energy of the fixed cell, eV": 0.01, "atoms around the guest (x y z from it, Å)": "Ta 1.26 -1.26 -1.06; Ta -1.33 1.33 0.87; Ta 0.90 -0.90 1.97; Ta -1.50 -0.44 -1.88; Ta 0.44 1.50 -1.88; Ta -1.85 -1.48 0.77; Ta 1.48 1.85 0.77; Ta 0.20 -3.55 0.86"}}}, "run_times": ["a perfect crystal, relaxed in r²SCAN in VASP, 4 runs (1 to 30 atoms): 60 to 4,807 s each on 32 vCPUs (AMD EPYC).", "a perfect crystal, relaxed in PBEsol in VASP, 3 runs (1 to 30 atoms): 49 to 2,966 s each on 32 vCPUs (AMD EPYC, Intel Xeon).", "a perfect crystal, relaxed in RPBE in VASP, 3 runs (1 to 30 atoms): 35 to 4,966 s each on 32 vCPUs (AMD EPYC, Intel Xeon).", "a perfect crystal, relaxed in r²SCAN+rVV10 in VASP, 3 runs (1 to 30 atoms): 68 to 3,848 s each on 32 vCPUs (AMD EPYC).", "a reference gas, relaxed in r²SCAN in VASP, with its vibrations, 2 runs (2 to 5 atoms): 197 to 443 s each on 16 vCPUs (AMD EPYC).", "a reference gas, relaxed in PBEsol in VASP, with its vibrations, 2 runs (2 to 5 atoms): 195 to 223 s each on 16 vCPUs (AMD EPYC).", "a reference gas, relaxed in RPBE in VASP, with its vibrations, 2 runs (2 to 5 atoms): 90 to 269 s each on 16 vCPUs (AMD EPYC, Intel Xeon).", "a reference gas, relaxed in r²SCAN+rVV10 in VASP, with its vibrations, 2 runs (2 to 5 atoms): 550 to 2,214 s each on 16 vCPUs (AMD EPYC).", "single points in r²SCAN and r²SCAN+rVV10 in VASP, with Bader charges by critic2, and r²SCAN's levels on the fine mesh, 10 runs (119 to 121 atoms): 6,558 to 23,438 s each on 32 vCPUs (AMD EPYC, Intel Xeon).", "a PBEsol single point in VASP, on the coarse mesh, 10 runs (119 to 121 atoms): 1,358 to 2,854 s each on 16 vCPUs (AMD EPYC, Intel Xeon).", "a RPBE single point in VASP, on the coarse mesh, 10 runs (119 to 121 atoms): 1,257 to 1,959 s each on 16 vCPUs (AMD EPYC, Intel Xeon).", "a search for forms and paths with the learned potential PET-OMat-S 1.0, which only proposes structures (121 atoms): 679 s on 8 vCPUs (Intel Xeon).", "a search for forms and paths with the learned potential PET-MAD-S 1.6, which only proposes structures (121 atoms): 1,057 s on 8 vCPUs (Intel Xeon).", "the choice of the next runs, with any further paths from the learned potential PET-OMat-S 1.0, 5 runs: 2 to 4 s each on 4 vCPUs (AMD EPYC).", "a r²SCAN single point in VASP, to screen a proposed structure, 54 runs (119 to 121 atoms): 1,088 to 4,036 s each on 16 vCPUs (AMD EPYC, Intel Xeon).", "a r²SCAN relaxation in VASP, with the guest's force constants, 4 runs (120 to 121 atoms): 4,385 to 8,674 s each on 32 vCPUs (AMD EPYC, Intel Xeon).", "a r²SCAN search for a saddle in VASP, with the guest's force constants and a descent to its ends, 8 runs (121 atoms): 4,646 to 24,891 s each on 32 vCPUs (AMD EPYC, Intel Xeon).", "PBEsol single points in VASP, with and without spin, 3 runs (120 to 121 atoms): 3,533 to 5,378 s each on 16 vCPUs (AMD EPYC, Intel Xeon).", "a search for single sites' forms with the learned potential PET-MAD-S 1.6, which only proposes structures (119 atoms): 1,420 s on 4 vCPUs (AMD EPYC).", "a search for single sites' forms with the learned potential PET-OMat-S 1.0, which only proposes structures (119 atoms): 773 s on 4 vCPUs (AMD EPYC).", "a r²SCAN relaxation in VASP, 4 runs (119 atoms): 1,493 to 4,038 s each on 32 vCPUs (AMD EPYC, Intel Xeon).", "a search for the guest's forms at a vacancy with the learned potential PET-OMat-S 1.0, which only proposes structures (120 atoms): 524 s on 8 vCPUs (AMD EPYC).", "a search for the guest's forms at a vacancy with the learned potential PET-MAD-S 1.6, which only proposes structures (120 atoms): 738 s on 8 vCPUs (Intel Xeon)."]}